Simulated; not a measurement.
{"series": "Paramagnetic Ta on a cation's site, where that cation's formal charge and the defect's charge add to +2, with S = 1/2", "what_changes": "the host or the site, and with them perhaps the atom that holds the spin", "about": "These values are gathered from the members' own records, and the series may have further members that aren't given here. A pair of members is compared in the methods that have both. The methods disagree on it if two put it in opposite orders, each by more than any stated margin, and it's otherwise too close to tell if one is within that margin. Signs are counted likewise. A percentage is null where the mean size is within the margin. Agreement between methods doesn't show that they're right.", "quantities": [{"quantity": "the isotropic hyperfine coupling of ¹⁸¹Ta, in MHz", "methods_and_checks": ["These are calculated by DFT in VASP, in HSE06, a dielectric-dependent PBE0, r²SCAN and PBEsol, all at HSE06's static structure, with no spin–orbit coupling. Even in the hybrids, a small isotropic part can be off by tens of per cent or more for that reason, as each record's tests on radicals show. Each cell has one k-point. For the same spin density a coupling goes as 1/S. Against measured couplings, HSE06's median error in size was 7% for nuclei other than transition-metal guests' own, which passed our check, and 39% for those, which missed it: d³ and d⁵ ions were too small, and the d⁷ and d⁸ ions of Co, Ni and Cu too large."], "members": [{"member": "Ta_Ga(-1) in zinc-blende GaP", "note": "another state is close; the PAW file's error in its metal's a is large", "HSE06": -148.0, "DD-PBE0": -184.0, "PBEsol": -84.0}, {"member": "Ta_Hf(-2) in Hf₀.₅Zr₀.₅O₂ in hafnia's polar orthorhombic form, with Hf and Zr in alternate (001) planes", "note": "a small coupling of Zr is rough; the PAW file's error in its metal's a is large; never the lowest charge", "HSE06": -201.0, "DD-PBE0": -258.0, "PBEsol": -64.4}, {"member": "Ta_Hf(-2) in polar orthorhombic HfO₂", "note": "its own record has a further note; the PAW file's error in its metal's a is large; never the lowest charge", "HSE06": -219.0, "DD-PBE0": -282.0, "PBEsol": -82.2}], "agreement": {"margin": 1.0, "all methods": {"on_each_member's_sign": {"agree": 3, "disagree": 0}, "on_each_pair's_order": {"agree": 1, "disagree": 2}}, "DD-PBE0 against HSE06": {"on_each_member's_sign": {"agree": 3, "disagree": 0}, "on_each_pair's_order": {"agree": 3, "disagree": 0}, "mean_difference": -52.0, "mean_absolute_difference_as_percent_of_the_mean_size": 27.5, "mean_absolute_difference_in_changes_between_members_as_percent_of_their_mean_size": 38.0}, "PBEsol against HSE06": {"on_each_member's_sign": {"agree": 3, "disagree": 0}, "on_each_pair's_order": {"agree": 1, "disagree": 2}, "mean_difference": 112.0, "mean_absolute_difference_as_percent_of_the_mean_size": 59.4, "mean_absolute_difference_in_changes_between_members_as_percent_of_their_mean_size": 102.5}}}, {"quantity": "the net spin in the space that is nearer to the guest than to any other atom, in electrons", "methods_and_checks": ["These are calculated by DFT in VASP, in HSE06, a dielectric-dependent PBE0, r²SCAN and PBEsol, all at HSE06's static structure, with no spin–orbit coupling. Even in the hybrids, a small isotropic part can be off by tens of per cent or more for that reason, as each record's tests on radicals show. Each cell has one k-point. For the same spin density a coupling goes as 1/S. Against measured couplings, HSE06's median error in size was 7% for nuclei other than transition-metal guests' own, which passed our check, and 39% for those, which missed it: d³ and d⁵ ions were too small, and the d⁷ and d⁸ ions of Co, Ni and Cu too large."], "members": [{"member": "Ta_Ga(-1) in zinc-blende GaP", "note": "another state is close; the PAW file's error in its metal's a is large", "HSE06": 0.7, "DD-PBE0": 0.651, "r²SCAN": 0.721, "PBEsol": 0.6}, {"member": "Ta_Hf(-2) in Hf₀.₅Zr₀.₅O₂ in hafnia's polar orthorhombic form, with Hf and Zr in alternate (001) planes", "note": "a small coupling of Zr is rough; the PAW file's error in its metal's a is large; never the lowest charge", "HSE06": 0.623, "DD-PBE0": 0.602, "r²SCAN": 0.572, "PBEsol": 0.495}, {"member": "Ta_Hf(-2) in polar orthorhombic HfO₂", "note": "its own record has a further note; the PAW file's error in its metal's a is large; never the lowest charge", "HSE06": 0.641, "DD-PBE0": 0.626, "r²SCAN": 0.598, "PBEsol": 0.53}], "agreement": {"margin": 0.02, "all methods": {"on_each_member's_sign": {"agree": 3, "disagree": 0}, "on_each_pair's_order": {"agree": 2, "disagree": 0, "too_close_to_tell": 1}}, "DD-PBE0 against HSE06": {"on_each_member's_sign": {"agree": 3, "disagree": 0}, "on_each_pair's_order": {"agree": 2, "disagree": 0, "too_close_to_tell": 1}, "mean_difference": -0.0283, "mean_absolute_difference_as_percent_of_the_mean_size": 4.3, "mean_absolute_difference_in_changes_between_members_as_percent_of_their_mean_size": 44.2}, "r²SCAN against HSE06": {"on_each_member's_sign": {"agree": 3, "disagree": 0}, "on_each_pair's_order": {"agree": 2, "disagree": 0, "too_close_to_tell": 1}, "mean_difference": -0.0243, "mean_absolute_difference_as_percent_of_the_mean_size": 5.9, "mean_absolute_difference_in_changes_between_members_as_percent_of_their_mean_size": 93.5}, "PBEsol against HSE06": {"on_each_member's_sign": {"agree": 3, "disagree": 0}, "on_each_pair's_order": {"agree": 2, "disagree": 0, "too_close_to_tell": 1}, "mean_difference": -0.113, "mean_absolute_difference_as_percent_of_the_mean_size": 17.3, "mean_absolute_difference_in_changes_between_members_as_percent_of_their_mean_size": 36.4}}}]}